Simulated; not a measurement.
{"formula": "BaAsF5", "space_group": "Pbcm", "property": "Bader charges", "method": {"name": "r²SCAN, with Bader's analysis of the density", "program": "our DFT code", "known_error": "In our tests on over 100 crystals, our DFT code's and VASP's mean charges of an element differed by 0.01 e in the median, and by about 0.3 e at most, in perchlorates, where our DFT code's match a calculation with all the electrons."}, "notes": ["A Bader charge is not an oxidation state: in a salt it's usually smaller, and in an alloy it also counts how the atoms share the space.", "Our own script averages the atoms' charges, and gives any maximum of the density on a bond between two like atoms of a non-metal or metalloid to those atoms.", "The remaining notes are on the crystal's structure and ground state.", "The gap of a halide in r²SCAN is typically 25 to 35% too narrow, by our tests."], "values": {"mean_charges_e": {"Ba": 1.77, "As": 2.05, "F": -0.76}, "mean_basin_volumes_Å3": {"Ba": 23.7, "As": 16.0, "F": 15.4}}, "structure": {"cell": {"a": 4.672, "b": 9.219, "c": 11.017}, "sites": [["Ba", "4c", -0.016, 0.25, 0], ["As", "4d", 0.3785, 0.5636, 0.25], ["F", "4d", 0.1123, 0.7053, 0.25], ["F", "8e", 0.1223, 0.011, 0.6214], ["F", "8e", 0.4678, 0.1877, 0.12]], "relaxed_in": "r²SCAN", "starting_structure": "a guess, made by putting other elements into another crystal's structure, and relaxing or resizing it with learned potentials"}, "ground_state": {"method": "r²SCAN", "program": "our DFT code", "energy_above_hull_meV_per_atom": 0, "magnetic_order": "none"}, "run_times": {"this_property": ["Our DFT code, r²SCAN single point with Bader charges (28 atoms, 84 k-points): 14 s on 16 vCPUs (AMD EPYC)."]}}